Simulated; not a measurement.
{"material": "amorphous Al₅₁Y₃₀Si₁₉ oxide", "family": "silicate, aluminate and oxynitride glasses", "design": {"Al": 51, "Mg": 0, "Sr": 0, "La": 0, "Y": 30, "Sc": 0, "Ta": 0, "Ti": 0, "nitrogen": 0}, "nominal_atomic_percent": {"Al": 19.65, "Y": 11.56, "Si": 7.32, "O": 61.46}, "method": "One small cell of this glass, which a learned potential quenched from the melt. r²SCAN in the DFT code relaxed the atoms without spin, in a cell whose volume the potential had set, and HSE06 was run on the result. A gap lies between a cell's highest filled and lowest empty levels at Γ, so tail and defect states count. The formation energy is from the elements' crystals and O₂ and N₂ molecules, with no correction. The quench is many orders of magnitude faster than any real melt's, and the glass has no hydrogen or pores, so a deposited film may be denser or lighter. This composition may crystallise or unmix when it is really melted.", "check_against_measurements": "None of these values has been checked against measurements.", "atoms_in_the_cell": {"Al": 15, "O": 48, "Si": 6, "Y": 9}, "shows_crystalline_order": false, "formation_energy_ev_per_atom": -3.296, "r2scan_gap_ev": 4.43, "hse06_gap_ev": 5.525, "relaxation": {"converged": true, "steps": 5, "energy_change_ev": -0.07, "largest_force_left_ev_per_angstrom": 0.057}, "structure_from_the_learned_potential": {"cubic_cell_side_angstrom": 10.01, "positions_angstrom": {"Al": [[0.155, 7.799, 2.218], [0.219, 7.132, 7.621], [2.263, 1.176, 6.435], [2.437, 7.4, 0.064], [8.106, 8.06, 4.945], [4.007, 2.813, 0.284], [2.616, 6.167, 5.831], [1.31, 2.767, 1.589], [3.238, 3.812, 5.007], [5.921, 7.945, 2.29], [7.731, 0.219, 7.493], [6.274, 0.112, 4.452], [0.173, 9.211, 9.651], [3.095, 0.123, 9.166], [3.712, 8.322, 4.35]], "O": [[1.035, 0.194, 5.697], [5.671, 6.601, 7.876], [4.856, 9.406, 5.234], [1.101, 4.321, 2.314], [9.941, 4.214, 8.799], [4.524, 4.431, 4.014], [2.234, 2.963, 0.1], [4.747, 3.897, 1.454], [3.195, 5.832, 0.044], [9.109, 6.398, 2.147], [6.476, 6.427, 1.58], [3.592, 4.646, 6.49], [7.857, 4.279, 2.636], [6.898, 1.577, 0.648], [7.663, 6.385, 4.987], [4.959, 1.152, 3.398], [1.995, 5.043, 4.56], [9.838, 1.951, 1.16], [3.638, 8.487, 9.402], [9.707, 8.011, 6.171], [9.744, 8.561, 3.825], [1.534, 6.116, 7.187], [9.065, 9.897, 8.549], [2.749, 9.673, 3.645], [9.228, 3.638, 5.545], [9.442, 8.966, 1.173], [7.761, 4.972, 0.077], [6.261, 10.0, 8.509], [4.363, 7.456, 2.928], [7.553, 4.37, 7.55], [4.476, 3.643, 8.83], [1.465, 0.361, 9.637], [1.759, 7.364, 1.713], [4.162, 7.046, 5.662], [7.355, 9.393, 5.975], [1.99, 7.712, 4.964], [2.619, 2.011, 2.468], [6.096, 9.166, 1.045], [8.158, 1.894, 7.232], [3.046, 2.032, 5.021], [1.61, 2.434, 7.407], [3.333, 0.235, 7.442], [6.99, 8.682, 3.525], [8.762, 6.565, 8.276], [4.371, 1.049, 0.054], [7.43, 1.324, 3.819], [0.98, 7.776, 9.089], [6.553, 3.37, 5.467]], "Si": [[7.908, 3.237, 6.345], [8.58, 5.035, 8.65], [3.339, 1.134, 3.582], [7.834, 5.535, 1.632], [5.94, 0.425, 0.072], [0.76, 8.753, 5.131]], "Y": [[2.343, 4.321, 8.322], [8.331, 0.661, 2.02], [6.085, 3.096, 3.207], [5.847, 5.485, 5.963], [9.727, 4.864, 3.917], [5.393, 5.402, 9.615], [3.138, 5.439, 2.378], [0.047, 2.008, 8.862], [4.884, 8.543, 7.303]]}}, "structure_relaxed_by_dft": {"cubic_cell_side_angstrom": 10.01, "positions_angstrom": {"Al": [[0.159, 7.809, 2.204], [0.225, 7.129, 7.635], [2.261, 1.18, 6.415], [2.45, 7.394, 0.076], [8.093, 8.056, 4.947], [3.989, 2.804, 0.282], [2.637, 6.178, 5.831], [1.293, 2.775, 1.574], [3.227, 3.809, 5.022], [5.928, 7.938, 2.305], [7.73, 0.216, 7.51], [6.265, 0.127, 4.439], [0.173, 9.213, 9.656], [3.082, 0.111, 9.143], [3.719, 8.334, 4.35]], "O": [[1.021, 0.188, 5.693], [5.66, 6.572, 7.87], [4.865, 9.414, 5.233], [1.099, 4.32, 2.319], [9.966, 4.224, 8.802], [4.509, 4.408, 4.012], [2.223, 2.968, 0.085], [4.733, 3.874, 1.456], [3.219, 5.833, 0.051], [9.122, 6.408, 2.152], [6.486, 6.419, 1.595], [3.583, 4.661, 6.488], [7.873, 4.296, 2.646], [6.847, 1.589, 0.696], [7.706, 6.369, 4.993], [4.955, 1.166, 3.384], [2.0, 5.065, 4.554], [9.816, 1.97, 1.147], [3.633, 8.478, 9.372], [9.713, 8.008, 6.182], [9.746, 8.539, 3.835], [1.547, 6.131, 7.183], [9.071, 9.911, 8.556], [2.761, 9.675, 3.615], [9.22, 3.606, 5.526], [9.449, 8.987, 1.182], [7.776, 4.97, 0.082], [6.262, 0.003, 8.531], [4.374, 7.445, 2.942], [7.572, 4.364, 7.553], [4.476, 3.637, 8.834], [1.456, 0.37, 9.61], [1.76, 7.349, 1.721], [4.18, 7.054, 5.659], [7.343, 9.371, 6.003], [2.004, 7.724, 4.963], [2.619, 2.033, 2.448], [6.069, 9.16, 1.055], [8.151, 1.888, 7.233], [3.029, 2.028, 5.002], [1.608, 2.449, 7.377], [3.323, 0.224, 7.418], [6.996, 8.689, 3.536], [8.759, 6.56, 8.271], [4.349, 1.039, 0.048], [7.43, 1.332, 3.841], [0.981, 7.775, 9.104], [6.542, 3.374, 5.481]], "Si": [[7.902, 3.225, 6.341], [8.596, 5.033, 8.655], [3.338, 1.14, 3.552], [7.856, 5.547, 1.635], [5.916, 0.427, 0.089], [0.757, 8.743, 5.139]], "Y": [[2.357, 4.33, 8.316], [8.322, 0.68, 2.028], [6.083, 3.093, 3.187], [5.852, 5.477, 5.962], [9.711, 4.89, 3.953], [5.405, 5.375, 9.622], [3.127, 5.398, 2.385], [0.054, 2.013, 8.839], [4.909, 8.537, 7.293]]}}, "run_times": ["a learned potential's quench at 7 K/ps in LAMMPS, 4 melts to a run, 4 runs (397 atoms): 3,130 to 3,372 s each on 4 vCPUs (AMD EPYC).", "a learned potential's quench of 6 small cells in LAMMPS (78 atoms): 243 s on 4 vCPUs (AMD EPYC).", "r²SCAN relaxation, 6 runs (78 to 83 atoms): 14 to 57 s each on 16 vCPUs (AMD EPYC).", "r²SCAN single point, 6 runs (78 to 83 atoms): 6 to 12 s each on 16 vCPUs (AMD EPYC, Intel Xeon).", "HSE06 single point, 6 runs (78 to 83 atoms): 11 to 18 s each on 16 vCPUs (AMD EPYC, Intel Xeon)."]}